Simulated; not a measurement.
{"material": "R-3m RbTbSe₂(10-14) on P2₁2₁2₁ BeO₂H₂(101)", "family": "junctions of semiconductors and insulators", "design": {"substrate": "BeO2H2", "film": "RbTbSe2", "fit": 1}, "method": "One abrupt interface between two stoichiometric slabs in vacuum, at 0 K, with the film strained to the substrate. Indices are on the axes of each space group's standard setting. Each crystal was relaxed beforehand in r²SCAN+rVV10 in VASP. The learned potential PET-MAD ranked its faces and endings, and with D3 chose the arrangement, and but for magnetic metals and some other magnets set the film's thinning and inner displacements and each slab's far face, which DFT holds as they are. r²SCAN+rVV10 in our DFT code (PAW, 480 eV, dipole correction) relaxed up to 6 Å on each side of the interface, and the same atoms of each slab alone, for up to three pairs of endings. The values are those of the pair with the highest work of separation less the cost of its two cuts, which is the potential's less what the bare slabs gain in DFT. Band edges are those of the unstrained bulk crystals in HSE06, plus any spin–orbit shift from r²SCAN in VASP, lined up by the atoms' potentials in each slab's middle, and followed to the interface along any field there.", "check_against_measurements": {"summary": "The valence offsets were compared with published measurements on 103 pairs, whatever face was measured, and the conduction offsets on 40, many of them derived from measured gaps. They were 0.91 and 0.93 eV off (root mean square). Half of the valence offsets were within 0.38 eV, but 19 missed by over 1 eV, and the worst by 3.9 eV. Sorted afterwards, those with a face that is said to be made neutral by a partly filled plane, or with a warning of a field, did no better than predicting no change, and those with a gap of over 6 eV were about 1.2 eV off. The work and the dipole are unchecked. About a fifth of the library was added after this comparison: most of its magnets, ordered alloys and semimetals, every crystal of over 24 atoms, and those with Pr, Nd or a noble gas.", "properties": {"valence offset": {"bar": "missed, with a mean error in a change of 0.92 eV, against a bar of 0.35 and 1.76 for predicting no change", "least_change_taken_as_resolved": "0.95 eV"}, "conduction offset": {"bar": "missed, with a mean error in a change of 0.70 eV, against a bar of 0.35 and 1.42 for predicting no change", "least_change_taken_as_resolved": "0.95 eV"}}}, "known_limit": "Where our DFT code holds a lanthanide's 4f shell in the core, it uses pslibrary's PAW files with an added f projector. That projector was set by agreement with VASP, so a repeat in VASP isn't wholly independent.", "warnings": ["The 4f electrons of Tb are held in the core, as for a trivalent atom, by pslibrary's PAW files with an added f projector that was set by agreement with VASP.", "Nothing tests how far the two crystals would react in time, or whether this interface could be grown. Other faces, endings or oxygen contents can give very different values."], "caution": "Some of these results are doubtful; see the notes after them.", "substrate": {"formula": "BeO2H2", "space_group": "P2_12_12_1", "lattice_lengths_A": [4.432, 4.564, 6.957], "face": "(101)", "cells_in_the_ending": 1, "outer_planes_before_relaxing": "OH, H₂ at 0.7 Å, BeO₃ at 1.5 Å, BeH at 1.7 Å (the cut goes through a plane of O₂H₃, and leaves it partly filled, with OH₂)", "on_the_relaxed_bare_face": "each element's outermost atom lies at a depth of 0.0 Å for H, 0.5 Å for O and 1.9 Å for Be", "hse06_gap_eV": 7.6, "r2scan_rvv10_gap_without_spin_orbit_coupling_eV": 6.24, "spin_orbit_coupling_included": false, "bare_ionisation_energy_eV": 8.4, "bare_electron_affinity_eV": 0.8}, "film": {"formula": "RbTbSe2", "space_group": "R-3m", "lattice_lengths_A": [4.215, 4.215, 23.7], "face": "(10-14)", "cells_in_the_ending": 1, "outer_planes_before_relaxing": "RbTbSe, Se at 0.4 Å", "on_the_relaxed_bare_face": "each element's outermost atom lies at a depth of 0.0 Å for Rb, 0.0 Å for Se and 0.6 Å for Tb", "note": "The lattice lengths are the unstrained crystal's, and the bare levels the strained film's.", "hse06_gap_eV": 2.54, "r2scan_rvv10_gap_without_spin_orbit_coupling_eV": 2.22, "spin_orbit_coupling_included": true, "bare_ionisation_energy_eV": 4.75, "bare_electron_affinity_eV": 2.22}, "fit": "2 cells of RbTbSe₂(10-14) on 2 of BeO₂H₂(101), with [1-210] along [10-1], in 75.3 Å² and 248 atoms; the film is strained by −1.6% and −2.1% in the plane and +0.7% along its normal", "values": {"valence_offset_eV": 4.06, "conduction_offset_eV": -1.01, "work_of_separation_J_per_m2": 0.56, "shortest_distance_across_A": 2.32, "interface_dipole_eV": 0.41, "alignment": "straddling (type I), with the lower conduction edge in RbTbSe₂ and the higher valence edge in RbTbSe₂"}, "standard_errors": {}, "definitions": {"valence_offset_eV": "The film's valence edge less the substrate's.", "conduction_offset_eV": "The film's conduction edge less the substrate's.", "work_of_separation_J_per_m2": "The energy to part the interface into two relaxed slabs, with the film still strained.", "shortest_distance_across_A": "The shortest distance between an atom of the substrate and one of the film.", "interface_dipole_eV": "How far joining raises the film's levels against the substrate's, from where a common vacuum level puts them."}, "search": ["the learned potential PET-MAD, with D3's dispersion, relaxed 32 placings, and has a work of separation of 0.60 J/m² for this one", "BeO₂H₂ ends, before relaxing and in one cell of its face, in OH, H₂ at 0.7 Å, BeO₃ at 1.5 Å, BeH at 1.7 Å (the cut goes through a plane of O₂H₃, and leaves it partly filled, with OH₂)", "RbTbSe₂ ends, before relaxing and in one cell of its face, in RbTbSe, Se at 0.4 Å", "the potential has no spin, and was given Y in place of Tb"], "other_endings": [], "bonding": "shortest distance across 2.32 Å (Se–H, the film's atom first); contacts within 1.17 times their covalent radii and 0.7 Å of both atoms' shortest: Tb–O 1.3 per nm² at 2.32 Å, Tb–H 1.3 per nm² at 2.60 Å, Rb–O 1.3 per nm² at 2.64 Å, Rb–H 1.3 per nm² at 2.72 Å, Rb–Be 1.3 per nm² at 3.56 Å", "structure": {"cell_A": [[0.0, 8.249, 0.0], [-9.129, 0.0, 0.0], [0.0, 0.0, 50.4]], "symbols": "H O H H O Be O O H Be Be H O O Be O H H H O O H H H O Be O O H Be Be H O O Be O H H H O O H H H O Be O O H Be Be H O O Be O H H H O O H H H O Be O O H Be Be H O O Be O H H H O O H H H O Be O O H Be Be H O O Be O H H O H H O H H O Be O O H Be Be H O O Be O H H H O O H H H O Be O O H Be Be H O O Be O H H H O O H H H O Be O O H Be Be H O O Be O H H H O O H H H O Be O O H Be Be H O O Be O H H H O O H H H O Be O O H Be Be H O O Be O H H O H Se Rb Tb Se Se Rb Tb Se Se Rb Tb Se Se Rb Tb Se Se Rb Tb Se Se Rb Tb Se Se Rb Tb Se Se Rb Tb Se Se Rb Tb Se Se Rb Tb Se Se Rb Tb Se Se Rb Tb Se", "substrate_atoms": 200, "positions_from_the_learned_potential_A": [[-4.33, 6.67, 6.6], [-0.52, 6.99, 7.09], [-2.11, 4.94, 7.34], [-0.29, 0.17, 7.59], [-0.32, 1.01, 8.18], [-3.84, 2.03, 8.56], [-1.89, 4.99, 8.27], [-4.1, 3.54, 8.46], [-0.44, 3.84, 8.29], [-0.93, 6.35, 8.47], [-3.21, 4.71, 9.19], [-2.78, 7.22, 9.16], [-1.84, 7.42, 9.32], [-4.19, 5.99, 9.38], [-1.33, 0.7, 9.4], [-2.62, 1.69, 9.48], [-2.47, 2.5, 10.02], [-4.28, 6.14, 10.34], [-4.08, 0.84, 10.61], [-2.74, 4.2, 10.66], [-0.46, 0.94, 10.79], [-1.8, 4.22, 10.91], [-1.96, 7.22, 11.1], [-0.32, 2.69, 11.36], [-0.41, 3.49, 11.91], [-3.65, 4.4, 12.02], [-1.87, 7.37, 12.06], [-4.11, 5.96, 12.19], [-0.49, 6.19, 12.28], [-0.92, 0.45, 12.28], [-3.2, 7.08, 12.94], [-2.77, 1.33, 12.94], [-1.83, 1.57, 13.03], [-4.15, 0.16, 13.16], [-1.37, 3.12, 13.2], [-2.69, 4.04, 13.31], [-2.61, 4.85, 13.85], [-4.23, 0.3, 14.12], [-4.07, 3.35, 14.29], [-2.74, 6.58, 14.42], [-0.45, 3.33, 14.54], [-1.79, 6.56, 14.67], [-1.95, 1.36, 14.84], [-0.33, 5.05, 15.11], [-0.41, 5.87, 15.65], [-3.65, 6.78, 15.75], [-1.87, 1.5, 15.8], [-4.11, 0.09, 15.92], [-0.49, 0.33, 16.01], [-0.92, 2.83, 16.02], [-3.2, 1.21, 16.67], [-2.77, 3.71, 16.68], [-1.83, 3.95, 16.77], [-4.15, 2.54, 16.89], [-1.37, 5.51, 16.94], [-2.69, 6.42, 17.05], [-2.61, 7.23, 17.59], [-4.23, 2.68, 17.86], [-4.07, 5.73, 18.02], [-2.74, 0.71, 18.16], [-0.45, 5.71, 18.28], [-1.79, 0.69, 18.41], [-1.95, 3.74, 18.57], [-0.33, 7.44, 18.84], [-0.41, 0.0, 19.38], [-3.65, 0.92, 19.49], [-1.87, 3.88, 19.54], [-4.11, 2.47, 19.66], [-0.49, 2.71, 19.75], [-0.92, 5.21, 19.76], [-3.2, 3.59, 20.41], [-2.77, 6.1, 20.42], [-1.83, 6.33, 20.51], [-4.15, 4.92, 20.63], [-1.37, 7.89, 20.68], [-2.69, 0.55, 20.79], [-2.6, 1.36, 21.32], [-4.25, 5.08, 21.59], [-4.07, 8.09, 21.76], [-2.75, 3.11, 21.91], [-0.45, 8.06, 22.04], [-1.8, 3.22, 22.09], [-2.01, 6.11, 22.36], [-0.17, 1.51, 22.66], [-0.31, 2.3, 23.22], [-3.62, 3.33, 23.31], [-1.91, 6.26, 23.32], [-4.13, 4.84, 23.47], [-0.5, 5.04, 23.53], [-0.94, 7.56, 23.49], [-3.23, 5.95, 24.23], [-2.75, 0.16, 24.39], [-1.84, 0.46, 24.21], [-4.18, 7.28, 24.44], [-1.54, 1.95, 24.1], [-2.58, 2.98, 24.51], [-2.48, 3.73, 25.13], [-4.44, 7.37, 25.38], [-2.62, 5.4, 25.66], [-1.72, 5.74, 25.76], [-8.9, 6.67, 6.6], [-5.08, 6.99, 7.09], [-6.68, 4.94, 7.34], [-4.85, 0.17, 7.59], [-4.89, 1.01, 8.18], [-8.41, 2.03, 8.56], [-6.45, 4.99, 8.27], [-8.66, 3.54, 8.46], [-5.01, 3.84, 8.29], [-5.49, 6.35, 8.47], [-7.78, 4.71, 9.19], [-7.35, 7.22, 9.16], [-6.41, 7.42, 9.32], [-8.75, 5.99, 9.38], [-5.9, 0.7, 9.4], [-7.18, 1.69, 9.48], [-7.04, 2.5, 10.02], [-8.85, 6.14, 10.34], [-8.64, 0.84, 10.61], [-7.3, 4.2, 10.66], [-5.02, 0.94, 10.79], [-6.36, 4.22, 10.91], [-6.52, 7.22, 11.1], [-4.88, 2.69, 11.36], [-4.98, 3.49, 11.91], [-8.21, 4.4, 12.02], [-6.43, 7.37, 12.06], [-8.67, 5.96, 12.19], [-5.06, 6.19, 12.28], [-5.48, 0.45, 12.28], [-7.76, 7.08, 12.94], [-7.34, 1.33, 12.94], [-6.39, 1.57, 13.03], [-8.72, 0.16, 13.16], [-5.93, 3.12, 13.2], [-7.26, 4.04, 13.31], [-7.18, 4.85, 13.85], [-8.8, 0.3, 14.12], [-8.64, 3.35, 14.29], [-7.3, 6.58, 14.42], [-5.02, 3.33, 14.54], [-6.36, 6.56, 14.67], [-6.51, 1.36, 14.84], [-4.9, 5.05, 15.11], [-4.98, 5.87, 15.65], [-8.21, 6.78, 15.75], [-6.43, 1.5, 15.8], [-8.67, 0.09, 15.92], [-5.06, 0.33, 16.01], [-5.48, 2.83, 16.02], [-7.76, 1.21, 16.67], [-7.34, 3.71, 16.68], [-6.39, 3.95, 16.77], [-8.72, 2.54, 16.89], [-5.93, 5.51, 16.94], [-7.26, 6.42, 17.05], [-7.18, 7.23, 17.59], [-8.8, 2.68, 17.86], [-8.64, 5.73, 18.02], [-7.3, 0.71, 18.16], [-5.02, 5.71, 18.28], [-6.36, 0.69, 18.41], [-6.51, 3.74, 18.57], [-4.9, 7.44, 18.84], [-4.98, 0.0, 19.38], [-8.21, 0.92, 19.49], [-6.43, 3.88, 19.54], [-8.67, 2.47, 19.66], [-5.06, 2.71, 19.75], [-5.48, 5.21, 19.76], [-7.76, 3.59, 20.41], [-7.34, 6.1, 20.42], [-6.39, 6.33, 20.51], [-8.72, 4.92, 20.63], [-5.93, 7.89, 20.68], [-7.26, 0.55, 20.79], [-7.16, 1.35, 21.33], [-8.81, 5.07, 21.59], [-8.64, 8.04, 21.78], [-7.3, 3.09, 21.91], [-5.01, 8.1, 22.03], [-6.36, 3.19, 22.09], [-6.54, 6.18, 22.27], [-4.76, 1.54, 22.68], [-4.89, 2.34, 23.23], [-8.17, 3.31, 23.3], [-6.48, 6.32, 23.23], [-8.69, 4.84, 23.4], [-5.07, 5.05, 23.57], [-5.48, 7.58, 23.49], [-7.75, 5.95, 24.15], [-7.31, 0.17, 24.33], [-6.39, 0.49, 24.23], [-8.75, 7.28, 24.44], [-6.1, 1.99, 24.16], [-7.18, 2.98, 24.55], [-7.03, 3.86, 25.04], [-9.03, 7.27, 25.36], [-7.18, 5.36, 25.49], [-6.35, 5.76, 25.79], [-0.9, 1.09, 43.77], [-7.34, 3.15, 43.8], [-2.71, 3.15, 43.26], [-4.71, 5.21, 43.29], [-2.75, 3.15, 40.5], [-0.12, 5.21, 40.43], [-4.76, 5.21, 40.4], [-6.68, 3.15, 40.18], [-4.64, 1.08, 37.49], [-2.04, 3.15, 37.27], [-6.6, 3.15, 37.26], [-8.56, 5.22, 37.04], [-6.53, 3.14, 34.36], [-3.92, 5.21, 34.14], [-8.49, 5.21, 34.13], [-1.32, 3.16, 33.91], [-8.39, 1.09, 31.25], [-5.79, 3.14, 30.93], [-1.21, 3.16, 30.98], [-3.16, 5.23, 30.81], [-1.16, 3.11, 28.13], [-7.66, 1.14, 27.24], [-3.17, 1.1, 28.11], [-4.99, 3.11, 27.58], [-0.9, 5.21, 43.77], [-7.34, 7.27, 43.8], [-2.71, 7.27, 43.26], [-4.71, 1.09, 43.29], [-2.75, 7.27, 40.5], [-0.12, 1.09, 40.43], [-4.76, 1.08, 40.4], [-6.68, 7.27, 40.18], [-4.64, 5.21, 37.49], [-2.04, 7.28, 37.27], [-6.6, 7.27, 37.26], [-8.56, 1.1, 37.04], [-6.53, 7.27, 34.36], [-3.92, 1.09, 34.14], [-8.49, 1.09, 34.13], [-1.32, 7.28, 33.91], [-8.39, 5.21, 31.3], [-5.8, 7.29, 30.95], [-1.19, 7.27, 30.97], [-3.18, 1.08, 30.88], [-1.13, 7.32, 28.09], [-7.69, 5.16, 28.09], [-3.16, 5.21, 27.9], [-5.04, 7.3, 27.65]], "relaxed_positions_A": [[-4.33, 6.67, 6.6], [-0.52, 6.99, 7.09], [-2.11, 4.94, 7.34], [-0.29, 0.17, 7.59], [-0.32, 1.01, 8.18], [-3.84, 2.03, 8.56], [-1.89, 4.99, 8.27], [-4.1, 3.54, 8.46], [-0.44, 3.84, 8.29], [-0.93, 6.35, 8.47], [-3.21, 4.71, 9.19], [-2.78, 7.22, 9.16], [-1.84, 7.42, 9.32], [-4.19, 5.99, 9.38], [-1.33, 0.7, 9.4], [-2.62, 1.69, 9.48], [-2.47, 2.5, 10.02], [-4.28, 6.14, 10.34], [-4.08, 0.84, 10.61], [-2.74, 4.2, 10.66], [-0.46, 0.94, 10.79], [-1.8, 4.22, 10.91], [-1.96, 7.22, 11.1], [-0.32, 2.69, 11.36], [-0.41, 3.49, 11.91], [-3.65, 4.4, 12.02], [-1.87, 7.37, 12.06], [-4.11, 5.96, 12.19], [-0.49, 6.19, 12.28], [-0.92, 0.45, 12.28], [-3.2, 7.08, 12.94], [-2.77, 1.33, 12.94], [-1.83, 1.57, 13.03], [-4.15, 0.16, 13.16], [-1.37, 3.12, 13.2], [-2.69, 4.04, 13.31], [-2.61, 4.85, 13.85], [-4.23, 0.3, 14.12], [-4.07, 3.35, 14.29], [-2.74, 6.58, 14.42], [-0.45, 3.33, 14.54], [-1.79, 6.56, 14.67], [-1.95, 1.36, 14.84], [-0.33, 5.05, 15.11], [-0.41, 5.87, 15.65], [-3.65, 6.78, 15.75], [-1.87, 1.5, 15.8], [-4.11, 0.09, 15.92], [-0.49, 0.33, 16.01], [-0.92, 2.83, 16.02], [-3.2, 1.21, 16.67], [-2.77, 3.71, 16.68], [-1.83, 3.95, 16.77], [-4.15, 2.54, 16.89], [-1.37, 5.51, 16.94], [-2.69, 6.42, 17.05], [-2.61, 7.23, 17.59], [-4.23, 2.68, 17.86], [-4.07, 5.73, 18.02], [-2.74, 0.71, 18.16], [-0.45, 5.71, 18.28], [-1.79, 0.69, 18.41], [-1.95, 3.74, 18.57], [-0.33, 7.44, 18.84], [-0.41, 0.0, 19.38], [-3.65, 0.92, 19.49], [-1.87, 3.88, 19.54], [-4.11, 2.47, 19.66], [-0.49, 2.71, 19.75], [-0.92, 5.21, 19.76], [-3.2, 3.59, 20.41], [-2.77, 6.1, 20.42], [-1.83, 6.33, 20.51], [-4.15, 4.92, 20.63], [-1.37, 7.89, 20.68], [-2.69, 0.55, 20.79], [-2.61, 1.36, 21.33], [-4.24, 5.07, 21.59], [-4.08, 8.11, 21.78], [-2.76, 3.1, 21.91], [-0.45, 8.07, 22.03], [-1.81, 3.19, 22.1], [-2.01, 6.13, 22.34], [-0.18, 1.5, 22.67], [-0.33, 2.3, 23.22], [-3.63, 3.34, 23.32], [-1.92, 6.28, 23.3], [-4.14, 4.86, 23.43], [-0.51, 5.05, 23.52], [-0.95, 7.57, 23.5], [-3.24, 5.96, 24.22], [-2.77, 0.16, 24.38], [-1.86, 0.47, 24.21], [-4.19, 7.29, 24.43], [-1.54, 1.96, 24.13], [-2.58, 3.01, 24.5], [-2.46, 3.77, 25.1], [-4.45, 7.35, 25.38], [-2.65, 5.41, 25.63], [-1.79, 5.83, 25.81], [-8.9, 6.67, 6.6], [-5.08, 6.99, 7.09], [-6.68, 4.94, 7.34], [-4.85, 0.17, 7.59], [-4.89, 1.01, 8.18], [-8.41, 2.03, 8.56], [-6.45, 4.99, 8.27], [-8.66, 3.54, 8.46], [-5.01, 3.84, 8.29], [-5.49, 6.35, 8.47], [-7.78, 4.71, 9.19], [-7.35, 7.22, 9.16], [-6.41, 7.42, 9.32], [-8.75, 5.99, 9.38], [-5.9, 0.7, 9.4], [-7.18, 1.69, 9.48], [-7.04, 2.5, 10.02], [-8.85, 6.14, 10.34], [-8.64, 0.84, 10.61], [-7.3, 4.2, 10.66], [-5.02, 0.94, 10.79], [-6.36, 4.22, 10.91], [-6.52, 7.22, 11.1], [-4.88, 2.69, 11.36], [-4.98, 3.49, 11.91], [-8.21, 4.4, 12.02], [-6.43, 7.37, 12.06], [-8.67, 5.96, 12.19], [-5.06, 6.19, 12.28], [-5.48, 0.45, 12.28], [-7.76, 7.08, 12.94], [-7.34, 1.33, 12.94], [-6.39, 1.57, 13.03], [-8.72, 0.16, 13.16], [-5.93, 3.12, 13.2], [-7.26, 4.04, 13.31], [-7.18, 4.85, 13.85], [-8.8, 0.3, 14.12], [-8.64, 3.35, 14.29], [-7.3, 6.58, 14.42], [-5.02, 3.33, 14.54], [-6.36, 6.56, 14.67], [-6.51, 1.36, 14.84], [-4.9, 5.05, 15.11], [-4.98, 5.87, 15.65], [-8.21, 6.78, 15.75], [-6.43, 1.5, 15.8], [-8.67, 0.09, 15.92], [-5.06, 0.33, 16.01], [-5.48, 2.83, 16.02], [-7.76, 1.21, 16.67], [-7.34, 3.71, 16.68], [-6.39, 3.95, 16.77], [-8.72, 2.54, 16.89], [-5.93, 5.51, 16.94], [-7.26, 6.42, 17.05], [-7.18, 7.23, 17.59], [-8.8, 2.68, 17.86], [-8.64, 5.73, 18.02], [-7.3, 0.71, 18.16], [-5.02, 5.71, 18.28], [-6.36, 0.69, 18.41], [-6.51, 3.74, 18.57], [-4.9, 7.44, 18.84], [-4.98, 0.0, 19.38], [-8.21, 0.92, 19.49], [-6.43, 3.88, 19.54], [-8.67, 2.47, 19.66], [-5.06, 2.71, 19.75], [-5.48, 5.21, 19.76], [-7.76, 3.59, 20.41], [-7.34, 6.1, 20.42], [-6.39, 6.33, 20.51], [-8.72, 4.92, 20.63], [-5.93, 7.89, 20.68], [-7.26, 0.55, 20.79], [-7.17, 1.36, 21.33], [-8.8, 5.06, 21.6], [-8.64, 8.05, 21.79], [-7.31, 3.09, 21.91], [-5.02, 8.12, 22.03], [-6.36, 3.16, 22.11], [-6.55, 6.2, 22.27], [-4.79, 1.55, 22.71], [-4.91, 2.35, 23.27], [-8.19, 3.31, 23.3], [-6.5, 6.35, 23.23], [-8.7, 4.85, 23.37], [-5.08, 5.06, 23.57], [-5.5, 7.6, 23.5], [-7.76, 5.95, 24.15], [-7.31, 0.18, 24.36], [-6.4, 0.5, 24.24], [-8.77, 7.27, 24.45], [-6.09, 2.01, 24.25], [-7.22, 2.99, 24.56], [-7.07, 3.86, 25.05], [-9.05, 7.24, 25.38], [-7.2, 5.36, 25.48], [-6.38, 5.75, 25.8], [-0.91, 1.04, 43.73], [-7.36, 3.1, 43.75], [-2.73, 3.1, 43.22], [-4.73, 5.16, 43.24], [-2.77, 3.1, 40.45], [-0.13, 5.16, 40.39], [-4.77, 5.16, 40.35], [-6.7, 3.1, 40.13], [-4.66, 1.03, 37.44], [-2.05, 3.1, 37.22], [-6.62, 3.1, 37.22], [-8.58, 5.17, 36.99], [-6.54, 3.09, 34.31], [-3.94, 5.16, 34.09], [-8.5, 5.16, 34.09], [-1.33, 3.11, 33.86], [-8.42, 1.04, 31.16], [-5.84, 3.09, 30.88], [-1.24, 3.11, 30.96], [-3.21, 5.17, 30.76], [-1.21, 3.06, 28.06], [-7.73, 1.08, 27.27], [-3.2, 1.03, 28.07], [-5.02, 3.03, 27.38], [-0.91, 5.16, 43.73], [-7.36, 7.22, 43.75], [-2.73, 7.22, 43.22], [-4.73, 1.04, 43.24], [-2.77, 7.22, 40.45], [-0.13, 1.03, 40.39], [-4.77, 1.03, 40.35], [-6.7, 7.22, 40.13], [-4.66, 5.15, 37.44], [-2.05, 7.23, 37.22], [-6.62, 7.22, 37.22], [-8.58, 1.05, 36.99], [-6.54, 7.22, 34.31], [-3.94, 1.04, 34.09], [-8.5, 1.04, 34.09], [-1.33, 7.23, 33.86], [-8.42, 5.16, 31.24], [-5.84, 7.23, 30.94], [-1.22, 7.22, 30.95], [-3.22, 1.03, 30.82], [-1.17, 7.25, 28.01], [-7.72, 5.06, 28.06], [-3.22, 5.13, 27.87], [-5.09, 7.24, 27.6]], "largest_force_eV_per_A": 0.03}, "notes_on_the_results": {"warnings": ["BeO₂H₂'s bare levels, and so the dipole, are those of its partly filled plane, and may be far from a real surface's. So may the line-up, where the crystals hardly bond."]}, "run_times": ["structure search with the learned potential PET-MAD and D3 (248 atoms): 1,262 s on 16 vCPUs (AMD EPYC).", "r²SCAN+rVV10 potentials and edges of a bulk crystal in our DFT code, 2 runs (4 to 20 atoms): 6 to 7 s each on 16 vCPUs (AMD EPYC).", "HSE06 band edges of a bulk crystal in our DFT code (20 atoms): 13 s on 16 vCPUs (Intel Xeon).", "HSE06 band edges of a bulk crystal in our DFT code (4 atoms): 34 s on 16 vCPUs (AMD EPYC).", "r²SCAN+rVV10 relaxation of a slab in our DFT code, 3 runs (48 to 248 atoms): 34 to 442 s each on 16 vCPUs (Intel Xeon).", "r²SCAN+rVV10 single point of a slab in our DFT code, 3 runs (48 to 248 atoms): 37 to 312 s each on 16 vCPUs (Intel Xeon)."]}